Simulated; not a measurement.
{"series": "incorporation of an adatom, as the strain changes (dopant: S; crystal: Si; face: (001)-2×1; cover: none)", "what_changes": "the strain", "about": "These values are gathered from the members' own records, and the series may have further members that aren't given here. A pair of members is compared in the methods that have both. The methods disagree on it if two put it in opposite orders, each by more than any stated margin, and it's otherwise too close to tell if one is within that margin. Signs are counted likewise. A percentage is null where the mean size is within the margin. Agreement between methods doesn't show that they're right.", "quantities": [{"quantity": "the incorporation energy, in eV", "methods_and_checks": ["Plane-wave PAW DFT on slabs in the DFT code, with no zero-point terms. A learned potential proposed the structures, r²SCAN+rVV10 converged them, and any other method is a single point on those. This sort of energy hasn't been checked against measurements. RPBE has no dispersion term, so can put a state that dispersion binds, as it does a large adsorbed molecule, far too high. The methods' agreement is therefore also counted without it."], "members": [{"member": "strained by −3.0% in its plane", "r²SCAN+rVV10": 0.21, "HSE06-D3(BJ)": 0.23, "rev-vdW-DF2": 0.08, "RPBE": 0.22}, {"member": "strained by −1.5% in its plane", "HSE06-D3(BJ)": 0.62, "rev-vdW-DF2": 0.41, "RPBE": 0.58}, {"member": "none", "r²SCAN+rVV10": 0.56, "HSE06-D3(BJ)": 0.63, "rev-vdW-DF2": 0.42, "RPBE": 0.54}, {"member": "strained by +1.5% in its plane", "HSE06-D3(BJ)": 0.95, "rev-vdW-DF2": 0.65, "RPBE": 0.82}, {"member": "strained by +3.0% in its plane", "note": "Its own record lists a doubt. In one of its states a bare dimer is flat, and the methods disagree on what that costs.", "HSE06-D3(BJ)": 0.96, "rev-vdW-DF2": 0.72, "RPBE": 0.87}]}]}